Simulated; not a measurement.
{"formula": "Ba3GdTiS6", "space_group": "R-3c", "property": "orbital make-up of the electronic states", "method": {"name": "r²SCAN+rVV10, with Löwdin's projections of the states", "program": "our DFT code", "known_error": "In our tests on 61 crystals, our DFT code and VASP agreed within 0.05 eV on a centre and 1 point on a share nine times in ten, but another choice of orbitals often changes a share by 10 to 60% of itself, and typically moves a centre by 0.1 eV, or by 0.3 for an early metal's d and 0.7 for a metal's p."}, "notes": ["Our DFT code projects the states on free atoms' orbitals, made orthogonal by Löwdin's method, and our own script averages over energy, so counts and shares are approximate.", "A shell's centre is the mean energy of the middle 80% of its filled states, over all its element's atoms, and its marks are the means around their 10% and 90% points. Its count includes its share of the bonds, so a formally empty shell has one too.", "r²SCAN puts Gd's filled 4f states about 3 eV too high, and its empty ones too low.", "Energies are from the valence-band top, and states are counted down to −12 eV, or −17 for Ba 5p, Gd 5d, Ti 3d and S 3p. A shell may have gaps between its marks, so its centre is a mean and needn't be a level. Weight in a distant band can pull a mark far out, and the centre too.", "The shares of the highest filled and the lowest empty state are means over any states that are degenerate with them. Those within 0.3 eV can differ, since a flatter band nearby can outweigh that state.", "The rest of the states lies in shells that aren't named, such as most elements' outer s, or in no orbital, as between the atoms. Most metals' empty p shells aren't projected on, so their neighbours' counts and shares take in part of that weight.", "The empty d shell of Ba is projected on for the shares, and not for the counts.", "The d shells of Ba and Gd are wide enough to take in part of the neighbours' states, so their weight in the filled states can be too high.", "These states are calculated without spin–orbit coupling, which would split Ba 5p and Gd 4f.", "The remaining notes are on the crystal's structure and ground state.", "Without a U, the gap in r²SCAN+rVV10 of a compound with moments on an open d shell can be several times too narrow.", "r²SCAN+rVV10 can choose the wrong magnetic order, or give one to a crystal that really has none."], "caution": "The crystal's structure or ground state is in some doubt; see the notes after the results.", "structure": {"cell": {"a": 12.049, "c": 13.559}, "sites": [["Ba", "18e", 0.3747, 0, 0.25], ["Gd", "6a", 0, 0, 0.25], ["Ti", "6b", 0, 0, 0], ["S", "36f", 0.0248, 0.1787, 0.3889]], "relaxed_in": "r²SCAN+rVV10", "starting_structure": "a guess, made by putting other elements into another crystal's structure, and relaxing or resizing it with learned potentials"}, "values": {"filled_shells": {"Ba 5p": {"electrons_per_atom": 6.0, "centre_eV": -13.22, "lower_mark_eV": -14.1, "upper_mark_eV": -12.1}, "Gd 5d": {"electrons_per_atom": 1.9, "centre_eV": null, "lower_mark_eV": null, "upper_mark_eV": -1.9}, "Gd 4f": {"electrons_per_atom": 7.1, "centre_eV": -5.16, "lower_mark_eV": -5.2, "upper_mark_eV": -5.1}, "Ti 3d": {"electrons_per_atom": 2.6, "centre_eV": -2.7, "lower_mark_eV": null, "upper_mark_eV": -0.1}, "S 3p": {"electrons_per_atom": 5.1, "centre_eV": -3.04, "lower_mark_eV": -4.3, "upper_mark_eV": -1.8}}, "shares_within_0.3_eV_of_the_valence_band_top_percent": {"Ti 3d": 67, "S 3p": 16, "Gd 5d": 7, "Ba 5d": 5, "Gd 4f": 1, "the rest": 4}, "shares_within_0.3_eV_of_the_conduction_band_bottom_percent": {"Ti 3d": 74, "Ba 5d": 10, "S 3p": 9, "Gd 5d": 2, "the rest": 5}, "shares_of_the_highest_filled_state_percent": {"Ti 3d": 69, "S 3p": 19, "Gd 5d": 5, "Ba 5d": 2, "Gd 4f": 1, "the rest": 4}, "shares_of_the_lowest_empty_state_percent": {"Ti 3d": 75, "Ba 5d": 14, "S 3p": 6, "the rest": 4}}, "ground_state": {"method": "r²SCAN+rVV10", "program": "our DFT code", "energy_above_hull_meV_per_atom": 0, "magnetic_order": "antiferromagnetic", "kind_of_order_is_decided_in_this_method": false}, "notes_on_the_results": {"notes": ["Part of Gd 5d lies far down, among the s bands, which pull its lower mark down to −12.8 eV, and can pull its centre too, which comes out at −4.52 eV, so neither is given as a value.", "Part of Ti 3d lies far down, among the s bands, which pull its lower mark down to −6.8 eV, so that isn't given as a value.", "The highest energy at which Ba 5p holds most of the states is −12.82 eV, with no empty range between that and the next filled states.", "The remaining notes are on the crystal's structure and ground state.", "The magnetic order is undecided, since the lowest states are too close to rank with confidence."]}, "run_times": {"this_property": ["Our DFT code, r²SCAN+rVV10 single point with density of states, 2 runs (22 atoms, 4×4×4 k-mesh, 7×7×7 k-mesh for the density of states, spin-polarised): 2.5 to 5.4 min each on 16 vCPUs.", "Of these, the runs added for the analysis of the shells (methods run: r²SCAN+rVV10) used 86 vCPU-minutes.", "Of these, the runs added for the analysis of the band edges (methods run: r²SCAN+rVV10) used 40 vCPU-minutes.", "A calculation may also rest on runs that weren't added for it."]}}